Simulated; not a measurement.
{"formula": "CsHg2F8", "space_group": "Immm", "property": "Bader charges", "method": {"name": "r²SCAN, with Bader's analysis of the density", "program": "our DFT code", "known_error": "In our tests on over 100 crystals, our DFT code's and VASP's mean charges of an element differed by 0.01 e in the median, and by about 0.3 e at most, in perchlorates, where our DFT code's match a calculation with all the electrons."}, "notes": ["Sites are numbered by element in the order of the structure's list, and are given only where an element's atoms differ by 0.05 e or more.", "A Bader charge is not an oxidation state: in a salt it's usually smaller, and in an alloy it also counts how the atoms share the space.", "Our own script averages the atoms' charges, and gives any maximum of the density on a bond between two like atoms of a non-metal or metalloid to those atoms.", "Electrons between the atoms, as in an electride, count as an atom's unless the density has a maximum there.", "The values leave out spin–orbit coupling.", "The remaining notes are on the crystal's structure and ground state.", "Without a U, r²SCAN can turn an insulating oxide or halide with moments into a metal.", "r²SCAN can give a metal moments that are too large, or that the real one lacks, and can choose the wrong order."], "caution": "The crystal's structure or ground state is in some doubt; see the notes after the results.", "structure": {"cell": {"a": 5.063, "b": 6.335, "c": 13.766}, "sites": [["Cs", "2a", 0, 0, 0], ["Hg", "4j", 0.5, 0, 0.2653], ["F", "4j", 0.5, 0, 0.1216], ["F", "4j", 0.5, 0, 0.4078], ["F", "8l", 0, 0.1852, 0.2317]], "relaxed_in": "r²SCAN", "starting_structure": "a guess, made by putting other elements into another crystal's structure, and relaxing or resizing it with learned potentials"}, "values": {"mean_charges_e": {"Cs": 0.96, "Hg": 1.74, "F": -0.56}, "charges_of_unlike_sites_e": {"F1": -0.58, "F2": -0.53, "F3": -0.55}, "mean_basin_volumes_Å3": {"Cs": 36.5, "Hg": 16.0, "F": 15.5}}, "ground_state": {"method": "r²SCAN", "program": "our DFT code", "energy_above_hull_meV_per_atom": 0, "magnetic_order": "antiferromagnetic", "kind_of_order_is_decided_in_this_method": false}, "notes_on_the_results": {"notes": ["The basins leave out 13% of the cell, where the density is under 0.001 electrons per bohr³.", "The remaining notes are on the crystal's structure and ground state.", "The crystal's relaxation moved far from the starting structure.", "The crystal's relaxation began in space group C2 with 11 atoms in the primitive cell, and ended within 0.03 Å of the higher symmetry of space group Immm.", "The magnetic order is undecided, since the lowest states are too close to rank with confidence.", "The ground state's Fermi level lies about 0.4 eV above a gap of about 1.4 eV, with 2 electrons between them for every 22 atoms."]}, "run_times": {"this_property": ["Our DFT code, r²SCAN single point with Bader charges (22 atoms, 240 k-points, spin-polarised): 1.7 min on 16 vCPUs (AMD EPYC)."]}}